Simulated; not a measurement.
{"formula": "La2PtSn2", "space_group": "C2/m", "property": "orbital make-up of the electronic states", "method": {"name": "r²SCAN, with Löwdin's projections of the states", "program": "our DFT code", "known_error": "In our tests on 61 crystals, our DFT code and VASP agreed within 0.05 eV on a centre and 1 point on a share nine times in ten, but another choice of orbitals often changes a share by 10 to 60% of itself, and typically moves a centre by 0.1 eV, or by 0.3 for an early metal's d and 0.7 for a metal's p."}, "notes": ["Our DFT code projects the states on free atoms' orbitals, made orthogonal by Löwdin's method, and our own script averages over energy, so counts and shares are approximate.", "A shell's centre is the mean energy of the middle 80% of its filled states, over all its element's atoms, and its marks are the means around their 10% and 90% points. Its count includes its share of the bonds, so a formally empty shell has one too.", "Energies are from the Fermi level, and states are counted down to −12 eV, or −17 for La 5d, Sn 5s and Sn 5p. A shell may have gaps between its marks, so its centre is a mean and needn't be a level. Weight in a distant band can pull a mark far out, and the centre too.", "Densities of states are of both spins, and are converged to about 5%, except beside narrow peaks and in dips. Those at the Fermi level are averaged over about 0.1 eV, so beside a steep edge they take in its tail.", "The rest of the states lies in shells that aren't named, such as most elements' outer s, or in no orbital, as between the atoms. Most metals' empty p shells aren't projected on, so their neighbours' counts and shares take in part of that weight.", "The d shell of La is wide enough to take in part of the neighbours' states, so its weight in the filled states and at the Fermi level can be too high.", "The f shell of La is empty in the free atom, so its count is mixed in from other states, and its weight in the filled states and at the Fermi level depends much on the projection.", "These states are calculated without spin–orbit coupling, which would split Pt 5d and Sn 5p."], "caution": "The crystal's structure or ground state is in some doubt; see the notes after the results.", "values": {"filled_shells": {"La 5d": {"electrons_per_atom": 2.1, "centre_eV": -2.22, "lower_mark_eV": -6.4, "upper_mark_eV": -0.4}, "La 4f": {"electrons_per_atom": 0.2, "centre_eV": -1.71, "lower_mark_eV": -4.5, "upper_mark_eV": -0.3}, "Pt 5d": {"electrons_per_atom": 9.0, "centre_eV": -3.39, "lower_mark_eV": -4.3, "upper_mark_eV": -2.1}, "Sn 5s": {"electrons_per_atom": 1.4, "centre_eV": -7.54, "lower_mark_eV": -8.8, "upper_mark_eV": -3.6}, "Sn 5p": {"electrons_per_atom": 2.8, "centre_eV": -2.4, "lower_mark_eV": -5.0, "upper_mark_eV": -0.7}}, "states_at_the_fermi_level_per_eV_per_atom": 0.62, "mean_states_per_eV_per_atom_in_ranges_from_the_fermi_level": {"−1.5 to 0 eV": 0.63, "−0.3 to 0 eV": 0.37, "0 to 0.3 eV": 0.63, "0 to 1.5 eV": 0.73}, "shares_at_the_fermi_level_percent": {"La 5d": 62, "Sn 5p": 19, "Pt 5d": 6, "La 4f": 6, "Sn 5s": 2, "the rest": 6}, "states_at_the_fermi_level_per_eV_per_atom_of_its_element": {"La 5d": 0.95, "La 4f": 0.086, "Pt 5d": 0.2, "Sn 5s": 0.024, "Sn 5p": 0.29}}, "structure": {"cell": {"a": 11.446, "b": 4.703, "c": 11.864, "beta": 120.52}, "sites": [["La", "4i", 0.0653, 0, 0.3742], ["La", "4i", 0.3257, 0, 0.8326], ["Pt", "4i", 0.3973, 0, 0.1686], ["Sn", "4i", 0.1063, 0, 0.9518], ["Sn", "4i", 0.3618, 0, 0.3831]], "relaxed_in": "r²SCAN", "starting_structure": "a guess, made by putting other elements into a known structure and scaling its cell"}, "ground_state": {"method": "r²SCAN", "program": "our DFT code", "energy_above_hull_meV_per_atom": 16, "magnetic_order": "none"}, "notes_on_the_results": {"notes": ["Within 1.5 eV of the Fermi level the density of states, per eV and atom and averaged over about 0.1 eV, is highest (1.30) at the upper end of that range. Within 1.5 eV of the Fermi level it is lowest (0.24) at +0.65 eV.", "The remaining notes are on the crystal's structure and ground state.", "The crystal's relaxation moved far from the starting structure."]}, "run_times": {"this_property": ["Our DFT code, r²SCAN single point with density of states (10 atoms, 8×8×8 k-mesh, 16×16×16 k-mesh for the density of states): 1.9 min on 16 vCPUs (AMD EPYC)."]}}